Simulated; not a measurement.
{"title": "Electromigration barriers: the Zr vacancy in Al3Zr", "crystal": {"formula": "Al3Zr", "structure": "L12", "space group": "Pm-3m (221)", "r²SCAN conventional cell's edges in Å, and its angles": [4.086, 4.086, 4.086, 90.0, 90.0, 90.0]}, "method": "Plane-wave PAW DFT in our DFT code, in a periodic cell of 108 sites, at the perfect crystal's lattice at 0 K, with no spin–orbit coupling or zero-point energy. The learned potential PET-MAD proposed the starting structures, and gives none of the values. Structures and vibrations are r²SCAN's, without spin, with 0.25 eV of Gaussian smearing and k-points about 0.26 Å⁻¹ apart. Energies are single points on an interpolated mesh that is three times as fine, extrapolated from 0.15 eV of smearing to none, each with a search for lower electronic and magnetic states at 0.36 Å⁻¹. PBEsol and RPBE take those structures, scaled to their own volumes of the crystal. The smooth cutoff's middle is 360 eV in r²SCAN and 360 eV in the others. Each energy is corrected to zero pressure, by r²SCAN's stress and bulk modulus.", "lab_check": "This method missed its lab check. The main method differed from the measured values of 12 energies of vacancies' formation and migration by 12% on average; 5 elements' activation energies of self-diffusion by 3% on average; 5 elements' diffusion coefficients at high temperatures by a factor of 6.9 on average (all too low); 7 tracers' activation energies in compounds by 27% on average (5 too high); and 4 tracers' diffusion coefficients in compounds by a factor of 110 on average (all too low). Those are in Al, Co, Cu, Mo, MoSi2, Ni2Si, Ni3Al, NiAl, TiAl and W, and we found no firm value for Ru, Rh or Ir. Only the compounds' tracers were outside our limits. Compounds were taken as exactly stoichiometric, though a slight excess of one element can move their energies by more than these misses.", "our_tests": "In r²SCAN, in five or six crystals of high symmetry, cells of over twice the size moved 24 single defects' formation energies by 2% on average (0.13 eV at most), and 10 vacancies' barriers by 2% (0.08 eV). One of those cells' 9 searches for an interstitial missed its lowest form, by 0.2 eV. Denser k-points moved such energies by under 1% on average, and prefactors by up to threefold. A second search, on another potential, repeated 20 of 20 defects' barriers, and VASP's single points differed on 13 by under 1% on average (0.04 eV at most). A search can still miss a lower form or route. ", "about": "As this defect travels it carries 1 Zr atom the other way. A migration barrier is the highest saddle of the lowest route found on which the defect advances without end, over the lowest form that has the same atoms, which needn't lie on that route. How much it carries depends on its number too, so the activation energy adds its formation energy, with atoms taken from or given to the bulk. That is an effective energy at 300 °C, with the chemical potentials that the bulk's single defects set at the exact composition. Rates are from classical harmonic transition-state theory, with the forms in equilibrium with each other, and are poor for barriers under about 0.15 eV. All methods use r²SCAN's vibrations of all the free atoms, in which any mode under 1.0 THz counts as that, but for a saddle's unstable one. Diffusion is that of a walk on the listed hops. A hop with no prefactor of its own takes that of r²SCAN's limiting one, and a form with no vibrations of its own takes the entropy of r²SCAN's lowest. The walk's count of parallel paths can be threefold off. The temperatures stand for a working chip, an accelerated test and the hottest step in making its wiring, at zero pressure. The current's force isn't calculated here. Lengths are in Å, volumes in Å³, charges in e and moments in μB. Bader charges are rough, and are left out where the program found their basins unstable.", "search": {"about": "The potential tried hops of near atoms of either element into an empty site, and of two in a chain where one alone fell back. The defect had to stay within about 5 Å across, with at most three further misplaced atoms or empty sites. It sought no saddle over 7 eV. r²SCAN screened the likely hops by single points, and refined the lowest routes by climbing-image elastic bands.", "on the potential": {"forms": 6, "elastic bands": 21}, "in r²SCAN": {"single points": 10, "relaxations": 4, "elastic bands": 3}}, "effective formation energy of its lowest form, eV": {"r²SCAN": 0.67, "PBEsol": 0.77, "RPBE": 0.59, "spread": "0.18 eV, or 27% of their mean size"}, "supercell": [[12.259, 0.0, 0.0], [0.0, 12.259, 0.0], [0.0, 0.0, 12.259]], "perfect crystal, in r²SCAN": {"Al": {"mean Bader charge": -0.26, "mean Bader volume": 17.2}, "Zr": {"mean Bader charge": 0.79, "mean Bader volume": 16.5}}, "forms, with energies over each method's lowest": [{"form": 1, "energy, eV": {"r²SCAN": 0.0, "PBEsol": 0.0, "RPBE": 0.0}, "in r²SCAN": {"parts": [{"part": "Zr vacancy", "neighbours": {"Al": "12 at 2.81"}, "neighbours in the perfect cell": {"Al": "12 at 2.89"}, "neighbours' mean Bader charges": {"Al": -0.2}}], "structure": {"elements, in order": "Al81Zr26", "positions": [[0.0001, 1.9838, 1.9839], [1.9839, -0.0001, 1.9839], [1.9838, 1.9837, 0.0], [0.0001, 2.048, 6.1296], [2.0481, 0.0, 6.1296], [2.0303, 2.0302, 4.0783], [0.0, 1.9838, 10.2753], [1.9838, -0.0001, 10.2752], [2.0303, 2.0302, 8.1807], [0.0, 6.1294, 2.0481], [2.0303, 4.0782, 2.0303], [2.0481, 6.1294, 0.0], [0.0001, 6.1295, 6.1295], [2.0423, 4.0807, 6.1296], [2.0422, 6.1295, 4.0807], [0.0, 6.1295, 10.2109], [2.0303, 4.0782, 10.2287], [2.0422, 6.1295, 8.1783], [0.0, 10.2751, 1.9838], [2.0303, 8.1806, 2.0303], [1.9839, 10.2752, 0.0], [0.0001, 10.2109, 6.1296], [2.0422, 8.1783, 6.1295], [2.0303, 10.2287, 4.0783], [0.0001, 10.2751, 10.2752], [2.0303, 8.1808, 10.2288], [2.0303, 10.2287, 8.1808], [4.0783, 2.0302, 2.0303], [6.1295, -0.0001, 2.0481], [6.1295, 2.048, 0.0], [4.0807, 2.0422, 6.1295], [6.1296, 0.0, 6.1295], [6.1295, 2.0422, 4.0807], [4.0783, 2.0302, 10.2287], [6.1295, 0.0, 10.2109], [6.1295, 2.0422, 8.1783], [4.0807, 6.1294, 2.0422], [6.1295, 4.0806, 2.0422], [6.1295, 6.1294, 0.0], [4.0653, 6.1295, 6.1295], [6.1295, 4.0653, 6.1295], [6.1295, 6.1295, 4.0653], [4.0807, 6.1295, 10.2168], [6.1295, 4.0807, 10.2168], [6.1295, 6.1295, 8.1938], [4.0783, 10.2287, 2.0303], [6.1295, 8.1782, 2.0423], [6.1295, 10.2109, 0.0], [4.0807, 10.2168, 6.1295], [6.1295, 8.1937, 6.1295], [6.1295, 10.2167, 4.0807], [4.0783, 10.2287, 10.2287], [6.1295, 8.1783, 10.2168], [6.1296, 10.2168, 8.1784], [8.1807, 2.0302, 2.0303], [10.2752, -0.0001, 1.9838], [10.2752, 1.9838, 0.0001], [8.1784, 2.0422, 6.1295], [10.211, 0.0, 6.1296], [10.2288, 2.0303, 4.0783], [8.1808, 2.0303, 10.2288], [10.2752, 0.0, 10.2752], [10.2288, 2.0303, 8.1807], [8.1783, 6.1294, 2.0423], [10.2288, 4.0782, 2.0303], [10.211, 6.1295, 0.0001], [8.1938, 6.1295, 6.1295], [10.2168, 4.0806, 6.1295], [10.2168, 6.1295, 4.0807], [8.1784, 6.1295, 10.2168], [10.2288, 4.0783, 10.2288], [10.2168, 6.1295, 8.1783], [8.1808, 10.2287, 2.0303], [10.2288, 8.1807, 2.0303], [10.2752, 10.2751, 0.0], [8.1784, 10.2168, 6.1295], [10.2168, 8.1783, 6.1295], [10.2288, 10.2287, 4.0784], [8.1808, 10.2287, 10.2288], [10.2288, 8.1807, 10.2288], [10.2288, 10.2287, 8.1808], [0.0, -0.0001, 4.0967], [0.0001, -0.0001, 8.1625], [0.0001, 4.0967, 0.0], [0.0001, 4.086, 4.0861], [0.0, 4.086, 8.1731], [0.0001, 8.1623, 0.0], [0.0, 8.173, 4.086], [0.0, 8.173, 8.173], [4.0967, -0.0001, 0.0], [4.086, 0.0, 4.0861], [4.0861, 0.0, 8.173], [4.086, 4.086, 0.0], [4.0778, 4.0778, 4.0779], [4.0779, 4.0779, 8.1812], [4.0861, 8.173, 0.0], [4.0779, 8.1811, 4.0779], [4.0779, 8.1811, 8.1812], [8.1624, 0.0, 0.0001], [8.1731, 0.0, 4.086], [8.173, 0.0, 8.173], [8.173, 4.086, 0.0001], [8.1812, 4.0778, 4.0779], [8.1812, 4.0779, 8.1811], [8.173, 8.1729, 0.0001], [8.1812, 8.1811, 4.0779], [8.1812, 8.1811, 8.1812]]}}}, {"form": 2, "energy, eV": {"r²SCAN": 1.62, "PBEsol": 1.47, "RPBE": 1.38}, "in r²SCAN": {"parts": ["Al vacancy", "Al on Zr's site"], "the parts' distances from each other, from an antisite's lattice site": [2.89]}}, {"form": 3, "energy, eV": {"r²SCAN": 2.52, "PBEsol": 2.33, "RPBE": 2.14}, "in r²SCAN": {"parts": ["Zr vacancy", "Al on Zr's site", "Zr on Al's site"], "the parts' distances from each other, from an antisite's lattice site": [4.09, 2.89, 2.89]}}, {"form": 4, "energy, eV": {"r²SCAN": 3.32, "PBEsol": 2.98, "RPBE": 2.75}, "in r²SCAN": {"parts": ["Al vacancy", "Al on Zr's site", "Al on Zr's site", "Zr on Al's site"], "the parts' distances from each other, from an antisite's lattice site": [2.89, 2.89, 4.09, 4.09, 2.89, 2.89]}}], "hops, with energies likewise": [{"hop": 1, "from form": 2, "to form": 1, "moves": ["Al goes 2.44 Å along about ⟨011⟩, from Zr's site to Al's site"], "saddle, eV": {"r²SCAN": 1.67, "PBEsol": 1.5, "RPBE": 1.42}}, {"hop": 2, "from form": 3, "to form": 4, "moves": ["Al goes 2.11 Å along about ⟨011⟩, from Al's site to Zr's site"], "saddle, eV": {"r²SCAN": 3.34, "PBEsol": 2.99, "RPBE": 2.77}}, {"hop": 3, "from form": 3, "to form": 2, "moves": ["Zr goes 2.71 Å along about ⟨01-1⟩, from Al's site to Zr's site"], "saddle, eV": {"r²SCAN": 3.62, "PBEsol": 3.4, "RPBE": 3.17}, "r²SCAN Vineyard prefactor from form 1, THz": 160.0}], "directions": {"in any direction": {"the hops in one period of r²SCAN's route, each in some orientation and sense": [3, 1, 1, 3, 2, 2], "limiting hop": {"r²SCAN": 3, "PBEsol": 3, "RPBE": 3}, "migration barrier, eV": {"r²SCAN": 3.62, "PBEsol": 3.4, "RPBE": 3.17, "spread": "0.46 eV, or 13% of their mean size"}, "activation energy, with its formation, eV": {"r²SCAN": 4.29, "PBEsol": 4.16, "RPBE": 3.75, "spread": "0.54 eV, or 13% of their mean size"}, "r²SCAN migration volume": 6.3, "rates": {"r²SCAN unstable mode, i THz": 2.5, "r²SCAN Vineyard prefactor from form 1, in the fixed cell, THz": 160.0, "prefactor with thermal expansion, as used, THz": 1000.0, "log10 of the passages over one such saddle each way, per second, over the number of defects in the lowest form": {"100 °C": {"r²SCAN": -33.9, "PBEsol": -30.9, "RPBE": -27.7, "spread": 6.2}, "300 °C": {"r²SCAN": -16.8, "PBEsol": -14.8, "RPBE": -12.8, "spread": 4.0}, "400 °C": {"r²SCAN": -12.1, "PBEsol": -10.4, "RPBE": -8.7, "spread": 3.4}}}, "log10 of the defect's own diffusion coefficient at 300 °C, in cm²/s": {"r²SCAN": -31.3, "PBEsol": -29.3, "RPBE": -27.3}, "limiting saddle, in r²SCAN": {"moving atoms": [{"element": "Zr", "off the straight line": 0.03, "neighbours": {"Al": "2 at 2.67, 2 at 2.71, 1 at 2.95, 1 at 3.04, 1 at 3.14"}, "Bader charge": 0.65, "Bader volume": 19.7}], "structure": {"elements, in order": "Al81Zr26", "positions": [[0.0, 0.1332, 0.2014], [2.1977, -0.0876, 1.9071], [2.0068, 1.9708, 0.08], [-0.0001, 1.9759, 6.0058], [1.9624, 0.0036, 6.0377], [2.1476, 2.1293, 4.1546], [0.0, 1.9627, 10.3022], [1.9633, 0.0027, 10.3027], [2.0175, 2.0159, 8.146], [0.0, 6.0951, 2.0582], [2.002, 3.9921, 2.0748], [2.0445, 6.1093, 0.0144], [0.0, 6.1366, 6.1475], [2.0479, 4.1059, 6.1392], [2.0553, 6.1414, 4.0846], [0.0, 6.1109, 10.2175], [2.0229, 4.0636, 10.2342], [2.0359, 6.1268, 8.1885], [-0.0001, 10.3099, 2.032], [2.0245, 8.206, 2.0412], [2.0072, 10.2453, -0.0278], [-0.0001, 10.2664, 6.0703], [2.0258, 8.1962, 6.121], [1.9409, 10.3189, 4.0649], [0.0, 10.3004, 10.3048], [2.0235, 8.1725, 10.2301], [2.0083, 10.2398, 8.1726], [4.1391, 2.0367, 2.0394], [6.1295, 0.0093, 2.0431], [6.1295, 2.0702, -0.0072], [4.0962, 2.0449, 6.134], [6.1294, -0.0034, 6.1332], [6.1295, 2.0591, 4.0797], [4.0669, 2.0331, 10.2219], [6.1295, -0.0119, 10.1703], [6.1295, 2.0402, 8.1767], [4.0718, 6.1275, 2.042], [6.1295, 4.0947, 2.0352], [6.1295, 6.1173, 0.0047], [4.0754, 6.1493, 6.1433], [6.1295, 4.0829, 6.1523], [6.1295, 6.1599, 4.0872], [4.0624, 6.1235, 10.2149], [6.1295, 4.0762, 10.2185], [6.1295, 6.137, 8.1819], [4.1176, 10.2093, 2.0257], [6.1295, 8.1555, 2.0416], [6.1295, 10.1711, -0.0137], [4.0621, 10.2319, 6.1154], [6.1294, 8.2048, 6.132], [6.1294, 10.2121, 4.088], [4.0706, 10.2118, 10.2111], [6.1295, 8.1763, 10.2047], [6.1295, 10.2165, 8.1523], [8.1197, 2.0366, 2.0395], [10.0614, -0.0873, 1.9075], [10.2522, 1.9708, 0.0798], [8.1628, 2.0448, 6.134], [10.2962, 0.0035, 6.038], [10.1116, 2.1289, 4.1544], [8.1921, 2.0331, 10.2219], [10.2957, 0.0027, 10.3028], [10.2414, 2.0159, 8.1461], [8.1873, 6.1275, 2.042], [10.2569, 3.9924, 2.0747], [10.2145, 6.1094, 0.0144], [8.1836, 6.1492, 6.1433], [10.2111, 4.1059, 6.1392], [10.2036, 6.1413, 4.0847], [8.1967, 6.1236, 10.2149], [10.236, 4.0636, 10.2342], [10.223, 6.1268, 8.1885], [8.1414, 10.2093, 2.0258], [10.2344, 8.206, 2.0412], [10.2519, 10.2455, -0.0276], [8.1968, 10.2318, 6.1155], [10.2332, 8.1962, 6.121], [10.3177, 10.3186, 4.0651], [8.1884, 10.2118, 10.2112], [10.2356, 8.1726, 10.2302], [10.2506, 10.2399, 8.1726], [0.0005, 0.9103, 3.0498], [0.0, 0.0031, 8.1459], [0.0, 4.0843, 0.0193], [0.0, 4.1394, 4.1331], [0.0, 4.0679, 8.1661], [0.0, 8.1298, 0.0133], [0.0, 8.1531, 4.0843], [0.0, 8.1672, 8.1768], [4.1795, -0.014, -0.0431], [4.1088, 0.0025, 4.0841], [4.0736, -0.0022, 8.1632], [4.0735, 4.0752, 0.0104], [4.1187, 4.1207, 4.0937], [4.0713, 4.0738, 8.1833], [4.0849, 8.1537, -0.0038], [4.0705, 8.1876, 4.0822], [4.0652, 8.1898, 8.1774], [8.0796, -0.0139, -0.043], [8.1499, 0.0024, 4.0842], [8.1853, -0.0022, 8.1633], [8.1855, 4.0751, 0.0104], [8.1404, 4.1206, 4.0937], [8.1876, 4.0738, 8.1833], [8.1741, 8.1537, -0.0038], [8.1883, 8.1875, 4.0823], [8.1938, 8.1898, 8.1775]]}}}}, "for reference, copper's vacancy, calculated alike": {"migration barrier, eV": {"r²SCAN": 0.81, "PBEsol": 0.82, "RPBE": 0.69}, "activation energy, with its formation, eV": {"r²SCAN": 1.96, "PBEsol": 2.07, "RPBE": 1.68}}, "run_times": ["r²SCAN relaxation of the crystal, and its stresses in each functional, in our DFT code (4 atoms): 23 s on 16 vCPUs (AMD EPYC).", "r²SCAN relaxation in our DFT code, 5 runs (107 to 108 atoms): 11 to 51 s each on 16 vCPUs (AMD EPYC).", "r²SCAN single point, with a search for lower electronic states, in our DFT code, 2 runs (107 to 108 atoms): 154 to 162 s each on 16 vCPUs (AMD EPYC).", "PBEsol single point, with a search for lower electronic states, in our DFT code, 2 runs (107 to 108 atoms): 91 to 92 s each on 16 vCPUs (AMD EPYC).", "RPBE single point, with a search for lower electronic states, in our DFT code, 2 runs (107 to 108 atoms): 73 to 95 s each on 16 vCPUs (AMD EPYC).", "r²SCAN vibrations in our DFT code, 4 runs (107 to 108 atoms): 9 to 192 s each on one H200.", "search for forms and paths on a learned potential (107 atoms): 292 s on 16 vCPUs (Intel Xeon).", "r²SCAN single points on proposed structures in our DFT code, 2 runs (107 atoms): 78 to 138 s each on 16 vCPUs (AMD EPYC).", "r²SCAN climbing-image elastic band in our DFT code, 3 runs (107 atoms): 13 to 17 s each on one H200.", "r²SCAN single point, with a search for lower electronic states, in our DFT code, 6 runs (107 atoms): 13 to 20 s each on one H200.", "PBEsol single point, with a search for lower electronic states, in our DFT code, 6 runs (107 atoms): 10 to 16 s each on one H200.", "RPBE single point, with a search for lower electronic states, in our DFT code, 6 runs (107 atoms): 10 to 16 s each on one H200."]}